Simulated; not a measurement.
{"formula": "Sr7CaPd2O12", "space_group": "R32", "property": "Raman spectrum", "method": {"name": "harmonic modes at Γ, from force constants, Born charges and Raman tensors by perturbation theory in r²SCAN, with Placzek's formula for a powder's areas at 532 nm and 300 K, off resonance", "program": "The DFT code, with our own scripts for the modes, their symmetries and their areas", "known_error": "In our tests on 40 insulators, half of 110 measured Raman lines were met within 1.4%, and nine in ten within 7%; the line of largest area was the one that is measured strongest in 8 of 10 crystals (whose spectra we took from memory), and no efficiency was set against a measured one."}, "notes": ["Strongest means of largest area. Widths aren't calculated, and a narrow line may stand taller.", "Only a few kinds of bond are examined in naming a mode's motion, so it may also stretch others.", "Stability away from Γ wasn't calculated.", "The remaining notes are on the crystal's structure and ground state.", "In our tests on compounds of Rh, Ir, Pd, Pt or Au with oxygen or a halogen, the gap in r²SCAN was typically 30 to 50% narrower than HSE06's, which may itself be too wide."], "caution": "Some of these results are doubtful; see the notes after them.", "structure": {"cell": {"a": 9.721, "c": 11.686}, "sites": [["Sr", "3a", 0, 0, 0], ["Sr", "9d", 0.3686, 0, 0], ["Sr", "9e", 0.6336, 0, 0.5], ["Ca", "3b", 0, 0, 0.5], ["Pd", "6c", 0, 0, 0.2536], ["O", "18f", 0.0255, 0.1833, 0.1518], ["O", "18f", 0.0254, 0.8445, 0.643]], "relaxed_in": "r²SCAN", "starting_structure": "a guess, made by putting other elements into another crystal's structure, and relaxing or resizing it with learned potentials"}, "values": {"lines_allowed_by_symmetry": 30, "strongest_line_cm-1": 551, "strongest_line_percent_of_area": 42, "strongest_line_efficiency_1e-9_per_cm_per_sr": 880, "total_efficiency_1e-9_per_cm_per_sr": 2100, "lines": [{"frequency_cm-1": 97, "symmetry": "E", "area_percent_of_strongest": 2, "kinetic_energy_and_motion": "Sr 74%"}, {"frequency_cm-1": 110, "symmetry": "A1", "area_percent_of_strongest": 1, "kinetic_energy_and_motion": "Sr 99%"}, {"frequency_cm-1": 114, "symmetry": "E", "area_percent_of_strongest": "<1", "kinetic_energy_and_motion": "Sr 97%"}, {"frequency_cm-1": 116, "symmetry": "E", "area_percent_of_strongest": 1, "kinetic_energy_and_motion": "Sr 98%"}, {"frequency_cm-1": 145, "symmetry": "E", "area_percent_of_strongest": "<1", "kinetic_energy_and_motion": "Sr 58%, Pd 27%"}, {"frequency_cm-1": 158, "symmetry": "E", "area_percent_of_strongest": 3, "kinetic_energy_and_motion": "Sr 58%, Pd 27%, O 16%"}, {"frequency_cm-1": 158, "symmetry": "A1", "area_percent_of_strongest": "<1", "kinetic_energy_and_motion": "Sr 97%"}, {"frequency_cm-1": 162, "symmetry": "E", "area_percent_of_strongest": 2, "kinetic_energy_and_motion": "Sr 51%, Pd 30%, O 18%"}, {"frequency_cm-1": 184, "symmetry": "E", "area_percent_of_strongest": "<1", "kinetic_energy_and_motion": "Sr 72%"}, {"frequency_cm-1": 189, "symmetry": "E", "area_percent_of_strongest": "<1", "kinetic_energy_and_motion": "Sr 86%"}, {"frequency_cm-1": 192, "symmetry": "A1", "area_percent_of_strongest": "<1", "kinetic_energy_and_motion": "Pd 68%, O 29%; shifts PdO₆ groups"}, {"frequency_cm-1": 220, "symmetry": "A1", "area_percent_of_strongest": "<1", "kinetic_energy_and_motion": "O 99%; turns PdO₆ groups"}, {"frequency_cm-1": 223, "symmetry": "E", "area_percent_of_strongest": "<1", "kinetic_energy_and_motion": "Ca 36%, Sr 35%, O 26%"}, {"frequency_cm-1": 263, "symmetry": "E", "area_percent_of_strongest": 6, "kinetic_energy_and_motion": "O 93%; turns PdO₆ groups"}, {"frequency_cm-1": 298, "symmetry": "E", "area_percent_of_strongest": 2, "kinetic_energy_and_motion": "O 74%, Ca 22%; turns PdO₆ groups"}, {"frequency_cm-1": 306, "symmetry": "A1", "area_percent_of_strongest": "<1", "kinetic_energy_and_motion": "O 98%; bends PdO₆ groups"}, {"frequency_cm-1": 326, "symmetry": "E", "area_percent_of_strongest": "<1", "kinetic_energy_and_motion": "O 82%; bends PdO₆ groups"}, {"frequency_cm-1": 345, "symmetry": "E", "area_percent_of_strongest": "<1", "kinetic_energy_and_motion": "O 90%; bends PdO₆ groups"}, {"frequency_cm-1": 351, "symmetry": "E", "area_percent_of_strongest": 8, "kinetic_energy_and_motion": "O 94%; bends PdO₆ groups"}, {"frequency_cm-1": 370, "symmetry": "E", "area_percent_of_strongest": 11, "kinetic_energy_and_motion": "O 96%; bends PdO₆ groups"}, {"frequency_cm-1": 387, "symmetry": "E", "area_percent_of_strongest": 3, "kinetic_energy_and_motion": "O 97%; bends PdO₆ groups"}, {"frequency_cm-1": 412, "symmetry": "E", "area_percent_of_strongest": 1, "kinetic_energy_and_motion": "O 96%; bends PdO₆ groups"}, {"frequency_cm-1": 439, "symmetry": "A1", "area_percent_of_strongest": 6, "kinetic_energy_and_motion": "O 99%; bends PdO₆ groups"}, {"frequency_cm-1": 464, "symmetry": "E", "area_percent_of_strongest": 2, "kinetic_energy_and_motion": "O 73%, Pd 26%; stretches Pd–O antisymmetrically"}, {"frequency_cm-1": 480, "symmetry": "A1", "area_percent_of_strongest": 2, "kinetic_energy_and_motion": "O 79%, Pd 21%; bends PdO₆ groups"}, {"frequency_cm-1": 496, "symmetry": "A1", "area_percent_of_strongest": "<1", "kinetic_energy_and_motion": "O 94%; stretches Pd–O antisymmetrically"}, {"frequency_cm-1": 503, "symmetry": "E", "area_percent_of_strongest": 47, "kinetic_energy_and_motion": "O 99%; stretches Pd–O antisymmetrically"}, {"frequency_cm-1": 510, "symmetry": "E", "area_percent_of_strongest": 17, "kinetic_energy_and_motion": "O 87%; stretches Pd–O antisymmetrically"}, {"frequency_cm-1": 523, "symmetry": "E", "area_percent_of_strongest": 21, "kinetic_energy_and_motion": "O 94%; stretches Pd–O antisymmetrically"}, {"frequency_cm-1": 551, "symmetry": "A1", "area_percent_of_strongest": 100, "kinetic_energy_and_motion": "O 100%; stretches Pd–O symmetrically"}], "optical_modes_by_where_symmetry_allows_them": {"Raman": "9A1", "infrared": "12A2", "Raman and infrared": "21E"}, "mean_electronic_permittivity": 4.52}, "ground_state": {"method": "r²SCAN", "program": "dft", "energy_above_hull_meV_per_atom": 0, "magnetic_order": "none"}, "notes_on_the_results": {"notes": ["In the vibration at 551 cm⁻¹, with the largest move of an atom taken as 0.1 Å, the first-order changes of length include +0.08 to +0.10 Å for Pd–O (2.04 to 2.05 Å long), +0.03 Å for Ca–O (2.35 Å long) and −0.10 to +0.03 Å for Sr–O (2.44 to 2.75 Å long, and changing most at 2.56).", "For the three strongest lines, the sites with at least 15% of the kinetic energy are: O2 (60%) and O1 (39%) in the A1 line at 551 cm⁻¹; O2 (68%) and O1 (31%) in the E line at 503 cm⁻¹; O2 (84%) in the E line at 523 cm⁻¹. An element's sites are numbered in the structure's order.", "With a least direct gap of only 2.11 eV in r²SCAN, the Raman strengths are rough, and in our test a gap of 1.2 eV gave ZnO the wrong strongest line. They grow fast as a gap narrows, so any error in the gap shows in them, and a laser of 2.33 eV that is near the real gap, or above it, gives other strengths, by resonance.", "Polar modes are given at their transverse frequencies, with only the Raman area that is scattered within about 15 cm⁻¹ of those. Their longitudinal and oblique waves scatter at other frequencies, up to 585 cm⁻¹, and are left out of the lines, the total and the shares."]}, "run_times": {"this_property": ["r²SCAN DFPT Γ-point phonons, permittivity and Born charges with their ground state (22 atoms, 54 k-points, further k-points of its own for the field's response): 92 s on 16 vCPUs (AMD EPYC).", "r²SCAN DFPT Raman tensors and χ⁽²⁾ with their ground state (22 atoms, 4×4×4 k-mesh, further k-points of its own for the field's response): 3.0 min on 16 vCPUs (Intel Xeon).", "Together these used 73 vCPU-minutes."]}}